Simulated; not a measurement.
{"reaction": "Hf(CH3O)3Cp + cyclo[NHSiH2NHSiH2] → Hf(NHSiH2NHSiH2(cyclo[CHCHCHCHCH]))(CH3O)3", "site": "cyclo[NHSiH2NHSiH2] stands for a silazane ring of two Si. The surface is silicon nitride.", "what": "Exchange, which opens the ring. It breaks Hf–C and Si–N, and makes Hf–N and Si–C.", "abbreviations": {"Cp": "cyclopentadienyl, C5H5"}, "about": "In area-selective deposition, unwanted growth often starts at a few sites or flaws of the surface that should stay bare. This is one first reaction at such a site, of a precursor, a fragment of one, an inhibitor, a co-reactant or a by-product. The second reactant is a small molecule that stands for one site of a surface, and its other groups only cap the bonds that would go on into the solid. It's free in the gas, so it lacks the solid's stiffness, crowding and neighbouring sites, and a cap that bends round and binds can set a value or a trend. Each molecule is taken as a monomer, though some dimerise, as many of Al's do. The entropies and rates are those of two free molecules, so they don't give a chance of sticking to a surface. The reaction was listed by rule, so the same pair may react faster in another way, and its molecules may never have been made. A complex may be held by a cap, and needn't be the lowest. Formulas show which atoms were joined at the start, and no multiple bonds.", "method": {"program": "PySCF 2.15.1, in Gaussian basis sets with density fitting. Elements beyond Kr have scalar-relativistic core potentials, and lighter ones no relativity.", "search": "The learned potential OrbMol-v2 searched each molecule's shapes, conformers and spins. It sought the path from random guesses with the bonds half made, and by drawing the free molecules together, and followed each saddle down on both sides. Isomers of one complex are taken to interconvert freely.", "structures": "The lowest few forms of each molecule and the lowest path's saddles were relaxed in ωB97X-D3(BJ), in def2-TZVP with def2-SVP on C and H. So were that path's intermediates, and the reactants' complex and the deepest one where the potential binds them by over 34 kJ/mol, in one whole spin. That functional also gave the harmonic vibrations (by finite differences), the dipoles, the Mayer bond orders and the Hirshfeld charges, whose free atoms are spherical, spin-restricted Hartree–Fock ones.", "energies": "Single points on those structures in def2-TZVPD, with no counterpoise correction. ωB97M-V is the main method, and each molecule has the spin that is lowest in it. Open shells are unrestricted, and so is a singlet saddle, pair's complex or molecule with a partly filled d shell, where ωB97X-D3(BJ) finds that lower. Those states were tested for stability only in that functional, from which the others start. The d⁰ molecules of Cr, Ru and Os were tested too, unless a doubt says otherwise, but are taken as open shells only where all four functionals prefer that by 8 kJ/mol or more, since exact exchange favours it. Other singlet molecules are restricted and untested. r²SCAN has no exact exchange, and usually puts barriers too low. Spin–orbit coupling is left out, but for the levels of free O, OH and halogen atoms, which are from separate first-order PBE0 runs in our DFT code.", "thermal_terms": "Ideal gases at 1 bar, of rigid rotors with unscaled harmonic vibrations, each in one conformer. The entropy of modes under about 100 cm⁻¹ is damped by Grimme's formula. All the methods share these terms.", "rates": "Transition-state theory from the free reactants over each saddle, with Eckart's tunnelling. That is in series with their meeting, as hard spheres 5 Å across, and with the products' parting, by detailed balance with such a meeting (or for a single product, with its falling apart at kT/h). They're forward rates, in the limit of high pressure, with any complex in a steady state. An error of 10 kJ/mol changes one eightfold at 300 °C. The shared entropies' error can be tenfold too, and isn't in the spread."}, "known_errors": ["Against measurements on small molecules, ωB97M-V missed three of our five marks. Its reaction enthalpies are off by 7 kJ/mol on average (8%) in 27 cases with no transition metal, which passed, and by 20 (24%) in 14 with one, which missed. Its 16 rates of abstraction are off threefold on average, which passed. Its 12 other rates are off twentyfold, and their changes between like cases by 106%, which missed. The worst are its only two of transition metals: Ti(NMe2)4 with NH3 is ten million times too slow, for no known reason, and Fe(CO)4 with H2, which changes spin, 20,000 times too fast. Its 20 activation energies are off by 7 kJ/mol (42%), which missed. In that order CCSD(T), which lacks that Ti case, is off by 6%, 16%, elevenfold, eightfold and 21%. Four more cases have no calculated rate. Nearly all the rates are of silanes and germanes, and none is of Mo, W, Ru, Rh or Ir, nor of an exchange between centres, a silylation, an addition to an oxo or a transfer of O.", "In 47 random cases with a rate, most of them small, a separate search from other random starts gave one over ten times higher in 1 (2%), by 300,000 times, and over ten times lower in 2.", "DFT refines only the potential's lowest saddle for a stage, unless that fails. ", "No site's model was checked against a measurement on a surface. So a small difference between two sites may be chance."], "molecules": {"Hf(CH3O)3Cp": {"spin": "singlet", "reacting_bonds": ["Hf–C 2.51 Å, order 0.32; summed over that group's 5 donor atoms, 1.56"], "charges_e": ["Hf +0.73"], "dipole_D": 1.52, "symmetry_number": 1}, "cyclo[NHSiH2NHSiH2]": {"spin": "singlet", "reacting_bonds": ["Si–N 1.73 Å, order 1.05"], "charges_e": ["Si +0.42"], "dipole_D": 0.0, "symmetry_number": 4}, "Hf(NHSiH2NHSiH2(cyclo[CHCHCHCHCH]))(CH3O)3": {"spin": "singlet", "reacting_bonds": ["Hf–N 2.11 Å, order 0.87", "Si–C 1.91 Å, order 0.90"], "charges_e": ["Hf +0.79", "Si +0.38"], "dipole_D": 0.57, "symmetry_number": 1}}, "the_parted_bond_in_the_product": "Hf–C 5.22 Å, order 0.00", "reaction_enthalpy_at_298_K_kJ_mol": {"ωB97M-V": -24.8, "PW6B95-D3(BJ)": -13.1, "PBE0-D3(BJ)": -27.5, "r²SCAN-D4": -25.0, "range": "14.4 kJ/mol, 64% of their mean size", "signs": "agree"}, "of_which_zero_point_kJ_mol": 3.7, "reaction_entropy_at_298_K_J_mol_K": -165.1, "ωB97M-V_reaction_free_energy_at_1_bar_kJ_mol": {"100 °C": 37.9, "200 °C": 56.0, "300 °C": 74.0, "400 °C": 92.1}, "paths": [{"whole_spin": "singlet", "tries": 272, "path": "The lowest found. A lower one may exist.", "stages": [{"saddle_between": "the reactants' complex and the product, by descents on the potential, whose saddle is like this one", "imaginary_mode_cm-1": "102i", "enthalpy_over_the_free_reactants_at_298_K_kJ_mol": {"ωB97M-V": 62.7, "PW6B95-D3(BJ)": 53.4, "PBE0-D3(BJ)": 47.9, "r²SCAN-D4": 50.5, "range": "14.8 kJ/mol, 28% of their mean size", "signs": "agree"}, "of_which_zero_point_kJ_mol": 7.7, "entropy_at_298_K_J_mol_K": -195.0, "parting": ["Hf–C 2.65 Å, order 0.25; summed over that group's 5 donor atoms, 0.38", "Si–N 1.88 Å, order 0.76"], "forming": ["Hf–N 2.23 Å, order 0.53", "Si–C 2.37 Å, order 0.34"], "other_bonds_between_the_two": ["Hf–Si 2.97 Å, order 0.21", "Hf–H 2.25 Å, order 0.19", "C–Si 2.42 Å, order 0.36"], "charge_on_the_first_reactants_atoms_e": 0.0, "structure_Å": "Hf 0.00 0.00 0.00; C -2.56 0.66 -1.90; H -2.98 1.62 -1.54; H -3.25 -0.15 -1.60; H -2.55 0.70 -3.01; O -1.28 0.45 -1.40; C 2.57 2.00 -0.52; H 3.48 1.40 -0.71; H 2.80 2.74 0.27; H 2.34 2.56 -1.45; O 1.51 1.19 -0.15; C 0.60 -3.02 -1.07; H 1.61 -3.45 -1.17; H 0.11 -3.04 -2.06; H 0.02 -3.68 -0.39; O 0.66 -1.73 -0.56; C -1.14 1.72 3.55; H -0.79 1.82 4.57; C -0.58 2.31 2.41; H 0.31 2.95 2.39; C -1.32 1.92 1.27; H -1.23 2.35 0.27; C -2.38 1.08 1.72; H -3.24 0.76 1.12; C -2.26 0.95 3.14; H -2.99 0.47 3.79; N 0.04 -0.64 2.14; H 0.22 0.18 2.72; Si 0.53 -2.18 2.82; H 1.43 -2.98 1.97; H 1.18 -1.99 4.15; N -1.12 -2.63 2.84; H -1.62 -3.46 3.09; Si -1.76 -1.18 2.09; H -1.76 -1.27 0.57; H -3.22 -1.36 2.35"}]}], "rates": {"°C": [100, 200, 300, 400], "log10_rate_constant_cm3_per_molecule_and_s": {"ωB97M-V": [-25.4, -23.4, -22.1, -21.1], "PW6B95-D3(BJ)": [-24.1, -22.4, -21.3, -20.4], "PBE0-D3(BJ)": [-23.3, -21.8, -20.7, -20.0], "r²SCAN-D4": [-23.7, -22.1, -21.0, -20.2], "range": [2.1, 1.6, 1.4, 1.1]}, "ωB97M-V_log10_chance_per_collision": [-15.8, -13.9, -12.6, -11.7], "ωB97M-V_limited_at_300_°C_by": "a saddle", "ωB97M-V_tunnelling_factor_at_the_highest_saddle": [1.0, 1.0, 1.0, 1.0]}, "doubts": ["Some of these results are doubtful; see the notes after them."], "notes_on_the_results": {"doubts": ["In the product the new group has bent back and binds the metal again (Hf–N 2.45 Å, order 0.28), which lowers its enthalpy and entropy. A surface may not allow that, unless it's by a neighbouring group of the site itself.", "The highest saddle is also held by another of the model's groups (Hf–H 2.25 Å, order 0.19). Unless that is a neighbouring group of the site itself, a surface may not offer it, so the saddle may lie too low.", "cyclo[NHSiH2NHSiH2] has an imaginary mode, of 164i cm⁻¹, which is counted as real. A lower structure may lie near."]}, "run_times": ["search over shapes, conformers and spins, with the learned potential OrbMol-v2, 2 runs (26 to 36 atoms): 138 to 198 s each on 16 vCPUs (AMD EPYC).", "ωB97X-D3(BJ) relaxations and vibrations, and single points in four functionals, in PySCF (26 atoms): 2,390 s on 16 vCPUs (AMD EPYC).", "search over shapes, conformers and spins, with the learned potential OrbMol-v2 (10 atoms): 28 s on 4 vCPUs (AMD EPYC).", "ωB97X-D3(BJ) relaxations and vibrations, and single points in four functionals, in PySCF (10 atoms): 187 s on 8 vCPUs (AMD EPYC).", "ωB97X-D3(BJ) relaxations and vibrations, and single points in four functionals, in PySCF (36 atoms): 4,968 s on 32 vCPUs (AMD EPYC).", "search for a reaction's path, with the learned potential OrbMol-v2, 2 runs (36 atoms): 2,410 to 3,727 s each on 16 vCPUs (AMD EPYC, Intel Xeon).", "ωB97X-D3(BJ) saddle search and vibrations, and single points in four functionals, in PySCF (36 atoms): 5,031 s on 32 vCPUs (AMD EPYC).", "ωB97X-D3(BJ) relaxation of a complex, in PySCF (36 atoms): 4,056 s on 32 vCPUs (AMD EPYC)."]}